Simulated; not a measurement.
{"solid": "TiZn2", "about": "A crystal that was tested as a rival to conductors in their atomic layer deposition. It may be unstable, or no solid at these temperatures. It was relaxed from a database's structure, with no shaking. No other forms were searched, so this needn't be the lowest or the usual one.", "method": "Plane-wave PAW DFT, with no Hubbard U or spin–orbit coupling. rev-vdW-DF2 made the structures, and the other functionals are single points on those. Each energy had a search for lower electronic states, and is extrapolated to no smearing. optB88-vdW is close kin to rev-vdW-DF2, so their agreement shows little, and RPBE has no dispersion, which leaves layered and molecular crystals strained or unbound. Every functional's thermal terms come from rev-vdW-DF2's harmonic phonons (by phonopy), at a fixed volume, with no electronic, magnetic or configurational entropy. Melting, sublimation and other changes of phase are ignored.", "lab_check": "This sort of solid hasn't been checked against measurements here.", "formation_in_eV_an_atom": {"from": "solid Ti and solid Zn", "static_energy": {"rev-vdW-DF2": -0.195, "r²SCAN+rVV10": -0.307, "optB88-vdW": -0.187, "RPBE": -0.189}, "agreement_on_that": "The methods agree on the sign, and range over 0.12 eV an atom, or 55% of their mean.", "enthalpy_at_298_K": {"rev-vdW-DF2": -0.194, "r²SCAN+rVV10": -0.306, "optB88-vdW": -0.186, "RPBE": -0.188}, "free_energy_at_200_°C": {"rev-vdW-DF2": -0.166, "r²SCAN+rVV10": -0.278, "optB88-vdW": -0.158, "RPBE": -0.16}, "free_energy_at_300_°C": {"rev-vdW-DF2": -0.16, "r²SCAN+rVV10": -0.272, "optB88-vdW": -0.152, "RPBE": -0.154}, "free_energy_at_400_°C": {"rev-vdW-DF2": -0.154, "r²SCAN+rVV10": -0.266, "optB88-vdW": -0.146, "RPBE": -0.148}}, "in_rev-vdW-DF2": {"space_group": "P6_3/mmc (194)", "volume_in_Å³_an_atom": 14.87, "shortest_distances_in_Å": {"Ti–Ti": 2.942, "Ti–Zn": 2.922, "Zn–Zn": 2.441}, "structure": {"cell": {"a_Å": 5.048, "b_Å": 5.048, "c_Å": 8.085, "alpha": 90.0, "beta": 90.0, "gamma": 120.0}, "fractional_positions": "Ti 0.3333 0.6667 0.0681; Ti 0.6667 0.3333 0.5681; Ti 0.6667 0.3333 0.9319; Ti 0.3333 0.6667 0.4319; Zn 0.0000 0.0000 0.0000; Zn 0.0000 0.0000 0.5000; Zn 0.8279 0.6557 0.2500; Zn 0.1721 0.8279 0.7500; Zn 0.6557 0.8279 0.7500; Zn 0.3443 0.1721 0.2500; Zn 0.8279 0.1721 0.2500; Zn 0.1721 0.3443 0.7500"}, "phonons": {"atoms_in_the_supercell": 36, "highest_in_cm⁻¹_with_no_LO–TO_splitting": 307, "zero_point_energy_in_eV_an_atom": 0.03, "entropy_at_298_K_in_J/K_a_mole_of_formula_units": 99.2}}, "moments_in_μB": {"rev-vdW-DF2": {"largest_on_an_atom": 1.01, "net_a_formula_unit": 1.14}, "r²SCAN+rVV10": {"largest_on_an_atom": 1.24, "net_a_formula_unit": 1.37}, "optB88-vdW": {"largest_on_an_atom": 1.04, "net_a_formula_unit": 1.17}, "RPBE": {"largest_on_an_atom": 1.08, "net_a_formula_unit": 1.22}}, "doubts": ["Only collinear magnetic orders that fit this cell were searched."], "run_times": ["rev-vdW-DF2 relaxation of a crystal, 2 runs (12 atoms): 8 to 15 s each on 16 vCPUs (AMD EPYC).", "rev-vdW-DF2 single point, with a search for lower electronic states, 2 runs (12 atoms): 61 to 67 s each on 16 vCPUs (AMD EPYC).", "r²SCAN+rVV10 single point, with a search for lower electronic states (12 atoms): 31 s on 16 vCPUs (AMD EPYC).", "optB88-vdW single point, with a search for lower electronic states (12 atoms): 58 s on 16 vCPUs (AMD EPYC).", "RPBE single point, with a search for lower electronic states (12 atoms): 21 s on 16 vCPUs (AMD EPYC).", "rev-vdW-DF2 forces for phonopy's finite displacements, in the DFT code (36 atoms): 86 s on 16 vCPUs (AMD EPYC)."]}